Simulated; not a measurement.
{"material": "a (111) superlattice of perovskite SrTiO₃ and BaZrO₃, with 1 and 1 planes of cations in turn, stress-free", "wanted": "its energy against competing phases", "series": ["a (111) superlattice of perovskite SrTiO₃ and another oxide, with 1 and 1 planes of cations in turn, stress-free: that oxide changes", "a (hkl) superlattice of perovskite SrTiO₃ and BaZrO₃, with 1 and 1 planes of cations in turn, stress-free: the layers' plane changes", "a (111) superlattice of perovskite SrTiO₃ and BaZrO₃, stress-free: the number of planes of each changes"], "method": "Plane-wave PAW DFT in VASP 6.6.1 (a patched build, r10 and r13), at 0 K and without spin, in a neutral periodic cell, Sr₄Ba₄Ti₄Zr₄O₂₄. It has a cutoff of 600 eV, mostly the GW potentials, a correction for Pulay stress, and 8 k-points, moved a quarter of a step off Γ. The learned potential PET-MAD searched for distortions from 34 shaken starts, and PBEsol relaxed its lowest minimum. Each functional relaxed the atoms and the lattice itself, and went on downhill wherever a vibration at Γ was unstable, alone or with a strain, whose stiffness was taken from the learned potential. So only distortions with this cell's period were tried. Each other phase has its own search and relaxations, in a cell and on a k-mesh of its own. HSE06's energies are for the r²SCAN+rVV10 structures, as PBEsol's on a fine k-mesh plus the hybrid's change from it on a coarse one.", "definitions": "A formula unit is that of the undoped host, SrTiO₃, with its share of any added or missing atoms. Energies have no zero-point or thermal part, and no surfaces. A cell's framework is the bonds of the cations on Ti's sites, up to 1.3 times each one's mean length. The cell counts as its phase while it keeps most of the ideal framework's bonds, gains few others, and keeps roughly its shape, so it may be tilted, distorted, or rebuilt around a dopant. Coordinations are Hoppe's effective ones. Other compounds of these elements, which weren't tried, may lie lower.", "known_errors": ["These energies have no check against measurements for such oxides.", "No superlattice has a check against measurements.", "In four cases, finer k-meshes moved these energies by up to 1.5 meV per formula unit (6% of that difference), and HSE06's by up to 4 meV (1% of that one).", "The learned potential slightly favours polar forms. Of the first 135 cells that were searched again from another seed, two ended lower, by 1 and 4 meV per formula unit. "], "a_formula_unit_could_split_into": {"perovskite SrTiO₃": 0.5, "perovskite BaZrO₃": 0.5}, "its energy over the compounds into which it could split, in meV per formula unit": {"r²SCAN+rVV10": 149.6, "PBEsol": 124.7, "LDA": 132.5, "HSE06": 142.7, "methods_agree_on_the_sign": "yes"}, "each_phase_in_r²SCAN+rVV10": {"perovskite": {"space_group": "I-4", "a_b_c_A": [4.042, 4.042, 4.061], "volume_per_formula_unit_A3": 66.33, "mean_bond_A_and_coordination": {"Sr": [2.829, 11.2], "Ba": [2.856, 11.8], "Zr": [2.089, 6.0], "Ti": [1.969, 6.0]}, "framework's_bonds": {"ideal": 48, "lost": 0, "new": 0}, "largest_shift_from_an_ideal_site_A": 0.19, "HSE06_gap_eV": 4.05}, "perovskite SrTiO₃": {"space_group": "Cc", "a_b_c_A": [3.899, 3.899, 3.894], "volume_per_formula_unit_A3": 59.2, "mean_bond_A_and_coordination": {"Sr": [2.743, 11.7], "Ti": [1.949, 5.9]}, "framework's_bonds": {"ideal": 24, "lost": 0, "new": 0}, "largest_shift_from_an_ideal_site_A": 0.13, "HSE06_gap_eV": 3.49}, "perovskite BaZrO₃": {"space_group": "I4/mcm", "a_b_c_A": [4.192, 4.197, 4.192], "volume_per_formula_unit_A3": 73.77, "mean_bond_A_and_coordination": {"Ba": [2.96, 11.9], "Zr": [2.098, 6.0]}, "framework's_bonds": {"ideal": 24, "lost": 0, "new": 0}, "largest_shift_from_an_ideal_site_A": 0.1, "HSE06_gap_eV": 4.75}}, "run_times": ["a search with the learned potential PET-MAD, 3 runs (20 to 40 atoms): 70 to 282 s each on 16 vCPUs (AMD EPYC, Intel Xeon).", "PBEsol relaxation in VASP, 4 runs (40 atoms): 306 to 1,209 s each on 32 vCPUs (AMD EPYC, Intel Xeon).", "PBEsol forces on displaced atoms in VASP, 10 runs (40 atoms): 990 to 5,909 s each on 32 vCPUs (AMD EPYC, Intel Xeon).", "r²SCAN+rVV10 relaxation in VASP, 2 runs (40 atoms): 1,879 to 3,218 s each on 32 vCPUs (AMD EPYC).", "PBEsol permittivity and Born charges by perturbation theory in VASP, 2 runs (40 atoms): 1,919 to 2,069 s each on 32 vCPUs (AMD EPYC, Intel Xeon).", "r²SCAN+rVV10 forces on displaced atoms in VASP, 2 runs (40 atoms): 1,021 to 1,054 s each on 32 vCPUs (Intel Xeon).", "LDA relaxation in VASP (40 atoms): 728 s on 32 vCPUs (AMD EPYC).", "LDA forces on displaced atoms in VASP, 4 runs (40 atoms): 915 to 1,712 s each on 32 vCPUs (AMD EPYC, Intel Xeon).", "r²SCAN+rVV10 relaxation under constant forces in VASP, 5 runs (40 atoms): 514 to 2,608 s each on 32 vCPUs (AMD EPYC, Intel Xeon).", "r²SCAN+rVV10 levels on a fine mesh in VASP (40 atoms): 738 s on 32 vCPUs (AMD EPYC).", "PBEsol relaxation under constant forces in VASP, 2 runs (40 atoms): 759 to 945 s each on 32 vCPUs (Intel Xeon).", "PBEsol levels on a fine mesh in VASP, 2 runs (40 atoms): 418 to 573 s each on 32 vCPUs (AMD EPYC, Intel Xeon).", "LDA permittivity and Born charges by perturbation theory in VASP (40 atoms): 2,379 s on 32 vCPUs (Intel Xeon).", "LDA relaxation under constant forces in VASP, 2 runs (40 atoms): 562 to 1,163 s each on 32 vCPUs (AMD EPYC, Intel Xeon).", "LDA levels on a fine mesh in VASP (40 atoms): 734 s on 32 vCPUs (Intel Xeon).", "HSE06 single point in VASP, 3 runs (20 to 40 atoms): 317 to 1,417 s each on 32 vCPUs (AMD EPYC).", "dielectric-dependent hybrid single point in VASP (40 atoms): 823 s on 32 vCPUs (Intel Xeon).", "PBEsol relaxation in VASP, 6 runs (20 atoms): 125 to 1,376 s each on 16 vCPUs (AMD EPYC, Intel Xeon).", "PBEsol forces on displaced atoms in VASP, 3 runs (20 atoms): 1,087 to 1,289 s each on 16 vCPUs (AMD EPYC).", "r²SCAN+rVV10 relaxation in VASP, 4 runs (20 atoms): 293 to 1,271 s each on 16 vCPUs (AMD EPYC, Intel Xeon).", "PBEsol permittivity and Born charges by perturbation theory in VASP, 2 runs (20 atoms): 784 to 1,308 s each on 16 vCPUs (AMD EPYC).", "r²SCAN+rVV10 forces on displaced atoms in VASP, 5 runs (20 atoms): 593 to 1,099 s each on 16 vCPUs (AMD EPYC).", "LDA relaxation in VASP, 2 runs (20 atoms): 296 to 856 s each on 16 vCPUs (AMD EPYC).", "LDA forces on displaced atoms in VASP, 3 runs (20 atoms): 135 to 508 s each on 16 vCPUs (AMD EPYC).", "PBEsol levels on a fine mesh in VASP, 2 runs (20 atoms): 147 to 176 s each on 16 vCPUs (AMD EPYC, Intel Xeon)."]}